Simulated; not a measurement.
{"series": "Ordered monolayers: R–PO(OH)₂ → RPO₃* + H₂; bare Ta(110); 3.72 molecules per nm²", "what_changes": "the tail", "about": "These values are gathered from the members' own records, and the series may have further members that aren't given here. A pair of members is compared in the methods that have both. The methods disagree on it if two put it in opposite orders, each by more than any stated margin, and it's otherwise too close to tell if one is within that margin. Signs are counted likewise. A percentage is null where the mean size is within the margin. Agreement between methods doesn't show that they're right.", "quantities": [{"quantity": "the energy of the equation, per molecule, in eV", "methods_and_checks": ["Plane-wave PAW DFT in VASP 6.6.1, at 0 K with no vibrations. rev-vdW-DF2 relaxed the structures, and r²SCAN+rVV10, optB88-vdW and BEEF-vdW are single points on those. These calculations missed our marks against measured monolayers, as their changes of work function are off by 69 to 87%, mostly too negative, and their energies are unchecked. A second, harder search of 55 random layers found a packing over 0.1 eV lower for 3 of them, by up to 0.3 eV (16%). It moved their changes of work function, which depend strongly on the packing, by about 0.14 eV (12%) on average, and by up to 1.6 eV."], "members": [{"member": "R = butyl", "rev-vdW-DF2": -4.32, "r²SCAN+rVV10": -4.75, "optB88-vdW": -4.57, "BEEF-vdW": -3.91}, {"member": "R = phenyl", "rev-vdW-DF2": -4.37, "r²SCAN+rVV10": -4.82, "optB88-vdW": -4.61, "BEEF-vdW": -3.96}, {"member": "R = octyl", "rev-vdW-DF2": -4.62, "r²SCAN+rVV10": -5.06, "optB88-vdW": -5.0, "BEEF-vdW": -4.13}, {"member": "R = 1H,1H,2H,2H-perfluorodecyl", "rev-vdW-DF2": -4.63, "r²SCAN+rVV10": -5.21, "optB88-vdW": -5.22, "BEEF-vdW": -4.45}, {"member": "R = dodecyl", "rev-vdW-DF2": -4.93, "r²SCAN+rVV10": -5.33, "optB88-vdW": -5.46, "BEEF-vdW": -4.45}, {"member": "R = octadecyl", "rev-vdW-DF2": -5.52, "r²SCAN+rVV10": -5.97, "optB88-vdW": -6.26, "BEEF-vdW": -4.83}], "agreement": {"margin": 0.1, "all methods": {"on_each_member's_sign": {"agree": 6, "disagree": 0}, "on_each_pair's_order": {"agree": 12, "disagree": 0, "too_close_to_tell": 3}}, "r²SCAN+rVV10 against rev-vdW-DF2": {"on_each_member's_sign": {"agree": 6, "disagree": 0}, "on_each_pair's_order": {"agree": 13, "disagree": 0, "too_close_to_tell": 2}, "mean_difference": -0.458, "mean_absolute_difference_as_percent_of_the_mean_size": 9.7, "mean_absolute_difference_in_changes_between_members_as_percent_of_their_mean_size": 12.6}, "optB88-vdW against rev-vdW-DF2": {"on_each_member's_sign": {"agree": 6, "disagree": 0}, "on_each_pair's_order": {"agree": 13, "disagree": 0, "too_close_to_tell": 2}, "mean_difference": -0.455, "mean_absolute_difference_as_percent_of_the_mean_size": 9.6, "mean_absolute_difference_in_changes_between_members_as_percent_of_their_mean_size": 47.7}, "BEEF-vdW against rev-vdW-DF2": {"on_each_member's_sign": {"agree": 6, "disagree": 0}, "on_each_pair's_order": {"agree": 12, "disagree": 0, "too_close_to_tell": 3}, "mean_difference": 0.443, "mean_absolute_difference_as_percent_of_the_mean_size": 9.4, "mean_absolute_difference_in_changes_between_members_as_percent_of_their_mean_size": 37.2}}}, {"quantity": "the change of work function, in eV", "methods_and_checks": ["Plane-wave PAW DFT in VASP 6.6.1, at 0 K with no vibrations. rev-vdW-DF2 relaxed the structures, and r²SCAN+rVV10, optB88-vdW and BEEF-vdW are single points on those. These calculations missed our marks against measured monolayers, as their changes of work function are off by 69 to 87%, mostly too negative, and their energies are unchecked. A second, harder search of 55 random layers found a packing over 0.1 eV lower for 3 of them, by up to 0.3 eV (16%). It moved their changes of work function, which depend strongly on the packing, by about 0.14 eV (12%) on average, and by up to 1.6 eV."], "members": [{"member": "R = butyl", "rev-vdW-DF2": -2.65, "r²SCAN+rVV10": -2.85, "optB88-vdW": -2.61, "BEEF-vdW": -2.56}, {"member": "R = phenyl", "rev-vdW-DF2": -2.73, "r²SCAN+rVV10": -2.98, "optB88-vdW": -2.7, "BEEF-vdW": -2.64}, {"member": "R = octyl", "rev-vdW-DF2": -2.69, "r²SCAN+rVV10": -2.9, "optB88-vdW": -2.65, "BEEF-vdW": -2.6}, {"member": "R = 1H,1H,2H,2H-perfluorodecyl", "rev-vdW-DF2": -1.0, "r²SCAN+rVV10": -1.19, "optB88-vdW": -0.94, "BEEF-vdW": -0.88}, {"member": "R = dodecyl", "rev-vdW-DF2": -2.43, "r²SCAN+rVV10": -2.62, "optB88-vdW": -2.38, "BEEF-vdW": -2.33}, {"member": "R = octadecyl", "rev-vdW-DF2": -2.66, "r²SCAN+rVV10": -2.87, "optB88-vdW": -2.62, "BEEF-vdW": -2.58}], "agreement": {"margin": 0.3, "all methods": {"on_each_member's_sign": {"agree": 6, "disagree": 0}, "on_each_pair's_order": {"agree": 5, "disagree": 0, "too_close_to_tell": 10}}, "r²SCAN+rVV10 against rev-vdW-DF2": {"on_each_member's_sign": {"agree": 6, "disagree": 0}, "on_each_pair's_order": {"agree": 5, "disagree": 0, "too_close_to_tell": 10}, "mean_difference": -0.208, "mean_absolute_difference_as_percent_of_the_mean_size": 8.8, "mean_absolute_difference_in_changes_between_members_as_percent_of_their_mean_size": 3.9}, "optB88-vdW against rev-vdW-DF2": {"on_each_member's_sign": {"agree": 6, "disagree": 0}, "on_each_pair's_order": {"agree": 5, "disagree": 0, "too_close_to_tell": 10}, "mean_difference": 0.0433, "mean_absolute_difference_as_percent_of_the_mean_size": 1.8, "mean_absolute_difference_in_changes_between_members_as_percent_of_their_mean_size": 1.9}, "BEEF-vdW against rev-vdW-DF2": {"on_each_member's_sign": {"agree": 6, "disagree": 0}, "on_each_pair's_order": {"agree": 5, "disagree": 0, "too_close_to_tell": 10}, "mean_difference": 0.095, "mean_absolute_difference_as_percent_of_the_mean_size": 4.0, "mean_absolute_difference_in_changes_between_members_as_percent_of_their_mean_size": 2.4}}}]}